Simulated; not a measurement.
{"subject": "Diffusion of F along the Σ3 (111)[1-10] symmetric tilt boundary of Rh (fcc)", "series": ["Solutes and the host's own atoms diffusing along the Σ3 (111)[1-10] symmetric tilt boundary of Rh (fcc), in which the moving element changes", "Diffusion of F along grain boundaries of Rh (fcc), in which the boundary changes", "Diffusion of F along the Σ3 (111)[1-10] symmetric tilt boundary of metals, in which the host changes"], "method": "Plane-wave PAW r²SCAN, at a cutoff of 570 eV, with no spin–orbit coupling, zero-point energy, tunnelling or entropy. The periodic cell has 144 sites and one defect, 9.3 Å from its images. Its size is fixed, as are the atoms at its second boundary, 13.2 Å away. The perfect crystal's cell has 108 sites, and meshes that are about as dense. A learned potential proposed the defect's forms and the hops between them, some of several atoms at once, within about 4.5 Å of the boundary. An optimiser of ours then relaxed on r²SCAN's forces the forms that might be lowest, and the forms and saddles of the lowest routes, aiming at 0.03 eV/Å, on 6 k-points and with a Gaussian smearing of 0.25 eV. Those runs had no spin. Hops in which atoms pass from site to site in a ring round the cell were left out. Each relaxed hop was traced from end to end, in steps that move no atom by more than about 1 Å, so a short one may have no points but its ends and its top. No frequencies were calculated. Each energy is a single point on 30 k-points, with a search for lower electronic states, extrapolated from a smearing of 0.15 eV. There the program solves a few k-points and interpolates to the rest, and the search's trials take a coarser mesh. The other methods are such single points on r²SCAN's deciding structures, on 30 k-points, scaled to their own volume of Rh: PBEsol (510 eV, lengths × 0.9943) and RPBE (510 eV, lengths × 1.0142). Lengths, charges and moments are r²SCAN's. A route is a chain of hops that carries F on without end, at least partly along the named direction, and its migration barrier is its highest point over that defect's lowest form. A guest and its vacancy or extra atom travel together, within about half the cell's width, so routes on which they part are left out. Each activation energy counts from the lowest state in its own cell, so where the boundary binds the mover it can have a higher one than the crystal and still carry more. An activation energy adds the cost of forming that defect from the lowest state of F in the same cell, with the host's atoms taken from or given to the perfect crystal.", "known_errors": "In random cases without a gap, a second search, twice as hard and on another potential, changed the easiest direction's value by 0.03 eV on average (2% of the mean value), and by over 0.1 eV in 4 of 32, and the other direction's by 0.02 eV on average (1% of the mean value), and by over 0.1 eV in 3 of 32. In tests, mostly of metals' grain boundaries, a new search in a cell of about twice the area changed the easiest direction's value by 0.15 eV on average (8% of the mean value), and by over 0.1 eV in 7 of 12, and the other direction's by 0.13 eV on average (6% of the mean value), and by over 0.1 eV in 3 of 11. One ordered boundary or interface at 0 K isn't a real one, which is more disordered and has many routes.", "lab_check": "This sort missed its lab check, of activation energies in metals. Differences between guests in one metal were off by 0.41 eV, or 148% of their measured size. Differences between metals' self-diffusion were off by 0.50 eV, or 54% of their measured size. Most guests' measurements are of the triple product, which includes segregation, and were compared with the route's top over the guest in the perfect crystal. The median of three of our higher-energy boundaries stood for a polycrystal. Each was taken in its easiest direction, though a real polycrystal needs the harder ones too.", "clean_boundary": {"method": "r²SCAN", "crystal": "fcc", "sigma": 3, "disorientation_deg": 60.0, "energy_J_m2": 0.133, "excess_volume_A": 0.0, "work_of_separation_J_m2": 4.39, "roomiest_hole_radius_A": 1.9, "roomiest_hole_radius_in_the_bulk_A": 1.9, "repeat_in_coincidence_cells": 1, "found_by": "A search of 3,485 trials on interatomic potentials, ranked by the learned PET-MAD, varied the grains' slide, the boundary's number of atoms and its repeat, at the crystal's composition. r²SCAN relaxed the lowest candidates, and this is the lowest of those that ended soundly, or the simplest that ties with it."}, "in_the_perfect_crystal": [{"defect": "F on a site", "searched": {"PET-MAD": {"starts": 5, "forms": 1}, "r²SCAN": {"forms": 1}}, "forms": [{"form": "A", "F": {"neighbours_A": {"Rh": [2.3, 2.32, 2.32]}, "next_atom_beyond_those_A": 2.74, "Voronoi_volume_A3": 13.7, "from_the_nearest_Rh_site_A": 0.54, "Bader_charge_e": -0.68}, "over_the_lowest_form_eV": {"r²SCAN": 0.0}}], "lowest_form_over_the_lowest_state_of_F_here_eV": {"r²SCAN": 0.0, "PBEsol": 0.0, "RPBE": 0.0}}, {"defect": "F in place of Rh, with one Rh vacancy", "searched": {"PET-MAD": {"starts": 24, "forms": 8, "paths": 136}, "r²SCAN": {"forms": 1, "paths": 1}}, "forms": [{"form": "A", "F": {"neighbours_A": {"Rh": [2.29, 2.3, 2.31, 2.32]}, "next_atom_beyond_those_A": 3.01, "Voronoi_volume_A3": 16.3, "from_the_nearest_Rh_site_A": 1.34, "Bader_charge_e": -0.68}, "emptiest_Rh_site_before_it_was_emptied": {"neighbours_A": {"Rh": [2.69, 2.69, 2.69, 2.69, 2.69, 2.69, 2.69, 2.69, 2.69, 2.69, 2.69, 2.69]}, "next_atom_beyond_those_A": 3.8, "Voronoi_volume_A3": 13.7}, "nearest_atom_to_that_site_now_A": 1.34, "F_to_that_A": 1.34, "over_the_lowest_form_eV": {"r²SCAN": 0.0}}], "lowest_form_over_the_lowest_state_of_F_here_eV": {"r²SCAN": 0.72, "PBEsol": 0.96, "RPBE": 0.68}, "main_hops": [{"hop": 1, "between_forms": ["A", "A"], "atoms_that_move_A": [["Rh", 2.65], ["F", 1.34]], "F_at_the_top": {"neighbours_A": {"Rh": [2.11, 2.43, 2.5, 2.51, 2.57, 2.66, 2.73, 2.77, 2.79]}, "next_atom_beyond_those_A": 2.96, "Voronoi_volume_A3": 12.9, "Bader_charge_e": -0.69}, "top_over_its_two_ends_eV": {"r²SCAN": [1.91, 1.91]}, "top_over_the_lowest_form_eV": {"r²SCAN": 1.91}}], "lowest_route_in_any_direction": {"hops_in_a_repeat": 2, "repeat_A": 2.69, "highest_hop": 1, "migration_barrier_eV": {"r²SCAN": 1.91, "PBEsol": 2.0, "RPBE": 1.81}}}, {"defect": "F as an interstitial", "searched": {"PET-MAD": {"starts": 23, "forms": 2, "paths": 8}, "r²SCAN": {"forms": 2, "paths": 1}}, "forms": [{"form": "A", "F": {"neighbours_A": {"Rh": [1.99, 1.99, 1.99, 1.99]}, "next_atom_beyond_those_A": 3.15, "Voronoi_volume_A3": 11.0, "Bader_charge_e": -0.65}, "over_the_lowest_form_eV": {"r²SCAN": 0.0}}, {"form": "B", "F": {"neighbours_A": {"Rh": [2.13, 2.14, 2.14, 2.16, 2.16, 2.17]}, "next_atom_beyond_those_A": 3.24, "Voronoi_volume_A3": 9.9, "Bader_charge_e": -0.7}, "over_the_lowest_form_eV": {"r²SCAN": 1.04}}], "lowest_form_over_the_lowest_state_of_F_here_eV": {"r²SCAN": 1.42, "PBEsol": 1.62, "RPBE": 1.52}, "main_hops": [{"hop": 1, "between_forms": ["A", "B"], "atoms_that_move_A": [["F", 1.67]], "F_at_the_top": {"neighbours_A": {"Rh": [2.13, 2.14, 2.14, 2.16, 2.16, 2.17]}, "next_atom_beyond_those_A": 3.24, "Voronoi_volume_A3": 9.9, "Bader_charge_e": -0.7}, "top": "Its higher end, as no barrier was found between the two.", "top_over_its_two_ends_eV": {"r²SCAN": [1.04, 0.0]}, "top_over_the_lowest_form_eV": {"r²SCAN": 1.04}}], "lowest_route_in_any_direction": {"hops_in_a_repeat": 2, "repeat_A": 2.69, "highest_hop": 1, "migration_barrier_eV": {"r²SCAN": 1.04, "PBEsol": 0.84, "RPBE": 0.8}}}], "at_the_boundary": [{"defect": "F on a site", "searched": {"PET-MAD": {"starts": 15, "forms": 5}, "r²SCAN": {"forms": 5}}, "forms": [{"form": "A", "F": {"height_A": 0.03, "neighbours_A": {"Rh": [2.32, 2.35, 2.46, 2.51, 2.72, 2.78, 2.82, 2.85, 2.86, 2.89]}, "next_atom_beyond_those_A": 3.08, "Voronoi_volume_A3": 13.8, "from_the_nearest_Rh_site_A": 0.48, "Bader_charge_e": -0.69}, "over_the_lowest_form_eV": {"r²SCAN": 0.0}}, {"form": "B", "F": {"height_A": 2.76, "neighbours_A": {"Rh": [2.3, 2.3, 2.31]}, "next_atom_beyond_those_A": 2.74, "Voronoi_volume_A3": 13.6, "from_the_nearest_Rh_site_A": 0.56, "Bader_charge_e": -0.68}, "over_the_lowest_form_eV": {"r²SCAN": 0.06}}], "lowest_form_over_the_lowest_state_of_F_here_eV": {"r²SCAN": 0.0, "PBEsol": 0.0, "RPBE": 0.0}}, {"defect": "F in place of Rh, with one Rh vacancy", "searched": {"PET-MAD": {"starts": 59, "forms": 27, "paths": 136}, "r²SCAN": {"forms": 4, "paths": 2, "further_tops_looked_at": 3}}, "forms": [{"form": "A", "F": {"height_A": 0.0, "neighbours_A": {"Rh": [2.27, 2.28, 2.28, 2.37]}, "next_atom_beyond_those_A": 3.05, "Voronoi_volume_A3": 16.4, "from_the_nearest_Rh_site_A": 1.34, "Bader_charge_e": -0.68}, "emptiest_Rh_site_before_it_was_emptied": {"height_A": 0.0, "neighbours_A": {"Rh": [2.69, 2.69, 2.69, 2.69, 2.69, 2.69, 2.69, 2.69, 2.69, 2.69, 2.69, 2.69]}, "next_atom_beyond_those_A": 3.8, "Voronoi_volume_A3": 13.8}, "nearest_atom_to_that_site_now_A": 1.36, "F_to_that_A": 1.36, "over_the_lowest_form_eV": {"r²SCAN": 0.0}}], "lowest_form_over_the_lowest_state_of_F_here_eV": {"r²SCAN": 0.54, "PBEsol": 0.78, "RPBE": 0.52}, "main_hops": [{"hop": 1, "between_forms": ["A", "A"], "atoms_that_move_A": [["Rh", 2.79], ["F", 1.13]], "F_at_the_top": {"height_A": 0.0, "neighbours_A": {"Rh": [2.12, 2.27]}, "next_atom_beyond_those_A": 2.64, "Voronoi_volume_A3": 14.2, "Bader_charge_e": -0.69}, "top_over_its_two_ends_eV": {"r²SCAN": [1.77, 1.77]}, "top_over_the_lowest_form_eV": {"r²SCAN": 1.77}}], "lowest_route_along_[1-10]": {"hops_in_a_repeat": 3, "repeat_A": {"[1-10]": 1.34, "[11-2]": 2.33}, "highest_hop": 1, "migration_barrier_eV": {"r²SCAN": 1.77, "PBEsol": 1.89, "RPBE": 1.64}}, "lowest_route_along_[11-2]": {"hops_in_a_repeat": 3, "repeat_A": {"[1-10]": 1.34, "[11-2]": 2.33}, "highest_hop": 1, "migration_barrier_eV": {"r²SCAN": 1.77, "PBEsol": 1.89, "RPBE": 1.64}}}, {"defect": "F as an interstitial", "searched": {"PET-MAD": {"starts": 44, "forms": 6, "paths": 45}, "r²SCAN": {"forms": 4, "paths": 2, "further_tops_looked_at": 3}}, "forms": [{"form": "A", "F": {"height_A": 1.62, "neighbours_A": {"Rh": [1.99, 1.99, 1.99, 2.0]}, "next_atom_beyond_those_A": 3.13, "Voronoi_volume_A3": 11.1, "Bader_charge_e": -0.65}, "over_the_lowest_form_eV": {"r²SCAN": 0.0}}, {"form": "B", "F": {"height_A": 2.75, "neighbours_A": {"Rh": [1.99, 1.99, 1.99, 2.0]}, "next_atom_beyond_those_A": 3.13, "Voronoi_volume_A3": 11.1, "Bader_charge_e": -0.65}, "over_the_lowest_form_eV": {"r²SCAN": 0.08}}, {"form": "C", "F": {"height_A": 3.78, "neighbours_A": {"Rh": [1.99, 2.0, 2.0, 2.0]}, "next_atom_beyond_those_A": 3.12, "Voronoi_volume_A3": 11.1, "Bader_charge_e": -0.65}, "over_the_lowest_form_eV": {"r²SCAN": 0.09}}, {"form": "D", "F": {"height_A": 0.63, "neighbours_A": {"Rh": [2.01, 2.01, 2.01, 2.37, 2.37, 2.37]}, "next_atom_beyond_those_A": 3.13, "Voronoi_volume_A3": 10.3, "Bader_charge_e": -0.69}, "over_the_lowest_form_eV": {"r²SCAN": 0.43}}], "lowest_form_over_the_lowest_state_of_F_here_eV": {"r²SCAN": 1.47, "PBEsol": 1.68, "RPBE": 1.57}, "main_hops": [{"hop": 1, "between_forms": ["A", "D"], "atoms_that_move_A": [["F", 1.84]], "F_at_the_top": {"height_A": 1.3, "neighbours_A": {"Rh": [1.98, 1.98, 1.98]}, "next_atom_beyond_those_A": 2.48, "Voronoi_volume_A3": 10.3, "Bader_charge_e": -0.69}, "top_over_its_two_ends_eV": {"r²SCAN": [0.84, 0.41]}, "top_over_the_lowest_form_eV": {"r²SCAN": 0.84}}], "lowest_route_along_[1-10]": {"hops_in_a_repeat": 2, "repeat_A": {"[1-10]": 1.34, "[11-2]": 2.33}, "highest_hop": 1, "migration_barrier_eV": {"r²SCAN": 0.84, "PBEsol": 0.76, "RPBE": 0.68}}, "lowest_route_along_[11-2]": {"hops_in_a_repeat": 2, "repeat_A": {"[1-10]": 1.34, "[11-2]": 2.33}, "highest_hop": 1, "migration_barrier_eV": {"r²SCAN": 0.84, "PBEsol": 0.76, "RPBE": 0.68}}}], "result": {"in the perfect crystal": {"carried_in_r²SCAN_by": "F as an interstitial", "activation_energy_eV": {"r²SCAN": 2.46, "PBEsol": 2.47, "RPBE": 2.32}}, "along [1-10]": {"carried_in_r²SCAN_by": "F in place of Rh, with one Rh vacancy", "activation_energy_eV": {"r²SCAN": 2.31, "PBEsol": 2.45, "RPBE": 2.17}}, "along [11-2]": {"carried_in_r²SCAN_by": "F in place of Rh, with one Rh vacancy", "activation_energy_eV": {"r²SCAN": 2.31, "PBEsol": 2.45, "RPBE": 2.17}}, "segregation_energy_eV_negative_if_bound": {"r²SCAN": -0.16, "PBEsol": -0.17, "RPBE": -0.15}, "easiest_top_over_the_lowest_state_in_the_perfect_crystal_eV": {"r²SCAN": 2.15, "PBEsol": 2.28, "RPBE": 2.02}, "easiest_direction_less_the_perfect_crystal_eV": {"r²SCAN": -0.15, "PBEsol": -0.02, "RPBE": -0.15}, "agreement": "In r²SCAN and RPBE the activation energy is lower along the boundary. In PBEsol the difference is within 0.05 eV of zero. They span 0.13 eV, or 87% of the largest.", "with_the_segregation_energy_counted": {"about": "That difference plus the segregation energy is the change in the activation energy of the flux of F, while it's dilute and in equilibrium with the perfect crystal. A strongly bound one soon fills its sites, and then gains less.", "easiest_direction_less_the_perfect_crystal_eV": {"r²SCAN": -0.31, "PBEsol": -0.19, "RPBE": -0.3}, "agreement": "The methods agree on the sign. In r²SCAN, PBEsol and RPBE that flux has a lower activation energy along the boundary. They span 0.12 eV, or 39% of the largest."}, "log10_rates": {"about": "The common logarithm of (kT/h) exp(−E/kT), per second, with that activation energy as E. The prefactor is assumed, and entropies and correlation are left out, so it may be off by a few powers of ten.", "at_100_C": {"easiest direction": {"r²SCAN": -18.3, "PBEsol": -20.2, "RPBE": -16.4, "spread": 3.8}, "perfect crystal": {"r²SCAN": -20.3, "PBEsol": -20.5, "RPBE": -18.4, "spread": 2.1}}, "at_400_C": {"easiest direction": {"r²SCAN": -4.1, "PBEsol": -5.2, "RPBE": -3.1, "spread": 2.1}, "perfect crystal": {"r²SCAN": -5.3, "PBEsol": -5.3, "RPBE": -4.2, "spread": 1.1}}}}, "structures": {"of": "F in place of Rh, with one Rh vacancy, at the boundary, relaxed in r²SCAN", "cell_A": [[8.0623, 4.6548, 0.0], [-8.0623, 4.6548, 0.0], [0.0, 0.0, 26.3366]], "boundary_at_z_A": 13.17, "symbols": "Rh Rh Rh Rh Rh Rh Rh Rh Rh Rh Rh Rh Rh Rh Rh Rh Rh Rh Rh Rh Rh Rh Rh Rh Rh Rh Rh Rh Rh Rh Rh Rh Rh Rh Rh Rh Rh Rh Rh Rh Rh Rh Rh Rh Rh Rh Rh Rh Rh Rh Rh Rh Rh Rh Rh Rh Rh Rh Rh Rh Rh Rh Rh Rh Rh Rh Rh Rh Rh Rh Rh Rh Rh Rh Rh Rh Rh Rh Rh Rh Rh Rh Rh Rh Rh Rh Rh Rh Rh Rh Rh Rh Rh Rh Rh Rh Rh Rh Rh Rh Rh Rh Rh Rh Rh Rh Rh Rh Rh Rh Rh Rh Rh Rh Rh Rh Rh Rh Rh Rh Rh Rh Rh Rh Rh Rh Rh Rh Rh Rh Rh Rh Rh Rh Rh Rh Rh Rh Rh Rh Rh Rh F", "lowest_form_A": [[-3.36, 5.82, 0.0], [-2.02, 3.49, 0.0], [-0.67, 5.82, 0.0], [0.67, 8.15, 0.0], [0.67, 3.49, 0.0], [2.02, 5.82, 0.0], [3.36, 8.15, 0.0], [2.02, 1.16, 0.0], [3.36, 3.49, 0.0], [4.7, 5.82, 0.0], [6.05, 3.49, 0.0], [7.39, 5.82, 0.0], [-4.7, 5.04, 2.2], [-2.02, 6.59, 4.4], [-3.36, 5.82, 6.6], [-4.7, 5.04, 8.81], [-2.03, 6.59, 10.98], [-2.03, 6.59, 15.35], [-4.7, 5.04, 17.53], [-3.36, 5.82, 19.74], [-2.02, 6.59, 21.94], [-4.7, 5.04, 24.13], [-3.36, 2.71, 2.2], [-0.68, 4.26, 4.4], [-2.02, 3.49, 6.6], [-3.36, 2.72, 8.81], [-0.68, 4.26, 10.98], [-0.68, 4.26, 15.35], [-3.36, 2.72, 17.53], [-2.02, 3.49, 19.74], [-0.67, 4.26, 21.94], [-3.36, 2.71, 24.13], [-2.02, 5.04, 2.2], [0.67, 6.59, 4.4], [-0.68, 5.82, 6.59], [-2.02, 5.04, 8.78], [0.66, 6.59, 10.98], [-0.74, 5.78, 13.17], [0.66, 6.59, 15.36], [-2.02, 5.04, 17.55], [-0.68, 5.81, 19.75], [0.67, 6.59, 21.94], [-2.02, 5.04, 24.14], [-0.67, 7.37, 2.21], [2.01, 8.92, 4.4], [0.66, 8.14, 6.6], [-0.67, 7.37, 8.79], [2.01, 8.94, 10.98], [0.66, 8.12, 13.17], [2.01, 8.94, 15.35], [-0.67, 7.37, 17.55], [0.66, 8.14, 19.74], [2.01, 8.92, 21.94], [-0.67, 7.37, 24.13], [-0.67, 2.71, 2.2], [2.01, 4.26, 4.4], [0.67, 3.48, 6.6], [-0.68, 2.72, 8.8], [2.0, 4.26, 10.99], [0.63, 3.47, 13.17], [2.0, 4.26, 15.35], [-0.68, 2.71, 17.54], [0.67, 3.48, 19.74], [2.01, 4.26, 21.94], [-0.67, 2.71, 24.13], [0.67, 5.04, 2.21], [3.36, 6.59, 4.4], [2.01, 5.81, 6.6], [0.67, 5.04, 8.79], [3.37, 6.59, 10.98], [1.99, 5.82, 13.17], [3.37, 6.59, 15.35], [0.67, 5.04, 17.55], [2.01, 5.81, 19.74], [3.36, 6.59, 21.94], [0.67, 5.04, 24.13], [2.01, 7.37, 2.21], [4.7, 8.92, 4.39], [3.35, 8.14, 6.59], [2.02, 7.37, 8.8], [4.73, 8.94, 10.98], [3.31, 8.12, 13.17], [4.73, 8.94, 15.36], [2.02, 7.37, 17.54], [3.35, 8.14, 19.74], [4.7, 8.92, 21.94], [2.01, 7.37, 24.13], [0.67, 0.39, 2.21], [3.36, 1.94, 4.4], [2.02, 1.16, 6.6], [0.67, 0.39, 8.8], [3.37, 1.93, 11.01], [2.02, 1.15, 13.17], [3.37, 1.93, 15.33], [0.67, 0.39, 17.54], [2.02, 1.16, 19.73], [3.36, 1.94, 21.94], [0.67, 0.39, 24.13], [2.01, 2.71, 2.21], [4.7, 4.26, 4.4], [3.36, 3.49, 6.59], [2.01, 2.71, 8.8], [4.7, 4.25, 10.99], [3.36, 3.46, 13.17], [4.7, 4.25, 15.35], [2.01, 2.71, 17.54], [3.36, 3.49, 19.74], [4.7, 4.26, 21.94], [2.01, 2.71, 24.13], [3.36, 5.04, 2.21], [6.04, 6.59, 4.4], [4.7, 5.82, 6.6], [3.36, 5.04, 8.8], [6.04, 6.61, 11.01], [4.7, 5.83, 13.17], [6.04, 6.61, 15.33], [3.36, 5.04, 17.54], [4.7, 5.82, 19.73], [6.04, 6.59, 21.94], [3.36, 5.04, 24.13], [4.7, 2.71, 2.2], [7.39, 4.26, 4.4], [6.04, 3.5, 6.6], [4.7, 2.71, 8.8], [7.38, 4.26, 10.99], [6.01, 3.46, 13.17], [7.38, 4.26, 15.35], [4.7, 2.71, 17.54], [6.04, 3.5, 19.74], [7.39, 4.26, 21.94], [4.7, 2.71, 24.13], [6.04, 5.04, 2.21], [8.73, 6.59, 4.4], [7.39, 5.82, 6.59], [6.04, 5.04, 8.8], [8.72, 6.6, 10.99], [7.37, 5.83, 13.17], [8.72, 6.6, 15.35], [6.04, 5.04, 17.54], [7.39, 5.82, 19.74], [8.73, 6.59, 21.94], [6.04, 5.04, 24.13], [-2.79, 4.59, 13.17]], "top_of_the_easiest_route_A": [[-3.36, 5.82, 0.0], [-2.02, 3.49, 0.0], [-0.67, 5.82, 0.0], [0.67, 8.15, 0.0], [0.67, 3.49, 0.0], [2.02, 5.82, 0.0], [3.36, 8.15, 0.0], [2.02, 1.16, 0.0], [3.36, 3.49, 0.0], [4.7, 5.82, 0.0], [6.05, 3.49, 0.0], [7.39, 5.82, 0.0], [-4.7, 5.04, 2.2], [-2.02, 6.59, 4.39], [-3.36, 5.82, 6.58], [-4.71, 5.04, 8.78], [-2.02, 6.58, 11.0], [-2.02, 6.58, 15.34], [-4.71, 5.04, 17.56], [-3.36, 5.82, 19.75], [-2.02, 6.59, 21.94], [-4.7, 5.04, 24.14], [-3.36, 2.71, 2.2], [-0.67, 4.26, 4.39], [-2.02, 3.49, 6.58], [-3.36, 2.7, 8.77], [-0.67, 4.28, 10.94], [-0.67, 4.28, 15.39], [-3.37, 2.7, 17.57], [-2.02, 3.49, 19.76], [-0.67, 4.26, 21.94], [-3.36, 2.71, 24.14], [-2.02, 5.04, 2.2], [0.67, 6.59, 4.39], [-0.67, 5.82, 6.58], [-2.01, 5.05, 8.76], [0.69, 6.6, 10.98], [-0.7, 5.84, 13.17], [0.69, 6.6, 15.36], [-2.02, 5.05, 17.58], [-0.68, 5.82, 19.76], [0.67, 6.59, 21.94], [-2.02, 5.04, 24.14], [-0.67, 7.37, 2.2], [2.01, 8.92, 4.39], [0.66, 8.14, 6.6], [-0.67, 7.37, 8.79], [2.04, 8.92, 11.04], [0.65, 8.1, 13.17], [2.04, 8.92, 15.3], [-0.68, 7.37, 17.54], [0.66, 8.14, 19.74], [2.01, 8.92, 21.94], [-0.67, 7.37, 24.13], [-0.67, 2.72, 2.2], [2.01, 4.26, 4.4], [0.67, 3.48, 6.6], [-0.68, 2.72, 8.78], [2.02, 4.26, 10.99], [0.66, 3.51, 13.17], [2.02, 4.26, 15.35], [-0.68, 2.72, 17.56], [0.67, 3.48, 19.74], [2.01, 4.27, 21.94], [-0.67, 2.71, 24.14], [0.67, 5.04, 2.2], [3.36, 6.59, 4.39], [2.01, 5.82, 6.6], [0.68, 5.04, 8.79], [3.37, 6.61, 11.01], [2.01, 5.86, 13.17], [3.37, 6.61, 15.33], [0.67, 5.04, 17.55], [2.01, 5.82, 19.74], [3.36, 6.59, 21.95], [0.67, 5.04, 24.13], [2.01, 7.37, 2.2], [4.7, 8.92, 4.39], [3.35, 8.14, 6.58], [2.02, 7.38, 8.8], [4.72, 8.9, 10.85], [4.0, 9.43, 13.17], [4.72, 8.9, 15.48], [2.02, 7.38, 17.54], [3.35, 8.14, 19.75], [4.7, 8.92, 21.95], [2.01, 7.37, 24.13], [0.67, 0.39, 2.2], [3.36, 1.94, 4.39], [2.02, 1.16, 6.6], [0.67, 0.39, 8.8], [3.37, 1.91, 11.04], [1.86, 1.23, 13.17], [3.37, 1.91, 15.3], [0.67, 0.39, 17.53], [2.02, 1.16, 19.74], [3.36, 1.94, 21.94], [0.67, 0.39, 24.13], [2.01, 2.71, 2.2], [4.7, 4.26, 4.39], [3.36, 3.49, 6.6], [2.01, 2.71, 8.8], [4.7, 4.25, 10.98], [3.38, 3.49, 13.17], [4.7, 4.25, 15.35], [2.01, 2.71, 17.54], [3.36, 3.49, 19.74], [4.7, 4.26, 21.94], [2.01, 2.71, 24.13], [3.36, 5.04, 2.2], [6.04, 6.59, 4.39], [4.7, 5.82, 6.58], [3.36, 5.04, 8.79], [6.02, 6.59, 10.98], [4.67, 5.85, 13.17], [6.02, 6.59, 15.35], [3.36, 5.04, 17.55], [4.7, 5.81, 19.76], [6.04, 6.59, 21.94], [3.36, 5.04, 24.13], [4.7, 2.71, 2.2], [7.39, 4.26, 4.4], [6.04, 3.49, 6.6], [4.7, 2.71, 8.8], [7.39, 4.26, 10.99], [5.99, 3.48, 13.17], [7.39, 4.26, 15.35], [4.69, 2.71, 17.53], [6.04, 3.49, 19.74], [7.39, 4.26, 21.94], [4.7, 2.71, 24.13], [6.05, 5.04, 2.2], [8.73, 6.59, 4.39], [7.39, 5.82, 6.6], [6.04, 5.04, 8.79], [8.69, 6.61, 10.98], [7.34, 5.84, 13.17], [8.69, 6.62, 15.36], [6.04, 5.04, 17.55], [7.39, 5.82, 19.74], [8.73, 6.59, 21.94], [6.05, 5.04, 24.13], [-2.08, 4.04, 13.17]]}, "run_times": ["search for forms and paths on the learned potential PET-MAD, 18 runs (107 to 145 atoms): 2 to 731 s each on 8 vCPUs (AMD EPYC, Intel Xeon).", "search for forms and paths on the learned potential PET-MAD, 2 runs (143 to 145 atoms): 639 to 941 s each on 16 vCPUs (AMD EPYC, Intel Xeon).", "r²SCAN relaxations of forms, paths and saddles in the DFT code, 15 runs (143 to 145 atoms): 277 to 3,813 s each on 16 vCPUs (AMD EPYC, Intel Xeon).", "r²SCAN single point, with a search for lower electronic states, in the DFT code, 15 runs (107 to 145 atoms): 44 to 94 s each on one H100.", "PBEsol stresses of the perfect crystal, for its lattice, in the DFT code (1 atoms): 6 s on 16 vCPUs (AMD EPYC).", "PBEsol single point, with a search for lower electronic states, in the DFT code, 12 runs (107 to 145 atoms): 22 to 40 s each on one H100.", "RPBE stresses of the perfect crystal, for its lattice, in the DFT code (1 atoms): 5 s on 16 vCPUs (AMD EPYC).", "RPBE single point, with a search for lower electronic states, in the DFT code, 12 runs (107 to 145 atoms): 24 to 41 s each on one H100.", "r²SCAN single point, with a search for lower electronic states, in the DFT code, 2 runs (108 to 144 atoms): 765 to 1,471 s each on 16 vCPUs (Intel Xeon).", "PBEsol single point, with a search for lower electronic states, in the DFT code (144 atoms): 637 s on 16 vCPUs (Intel Xeon).", "RPBE single point, with a search for lower electronic states, in the DFT code (144 atoms): 660 s on 16 vCPUs (Intel Xeon).", "r²SCAN relaxations of forms, paths and saddles in the DFT code, 6 runs (107 to 109 atoms): 191 to 1,202 s each on 8 vCPUs (AMD EPYC, Intel Xeon)."]}